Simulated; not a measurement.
{"reaction": "MoOCl2I2 + HI → MoOClI3 + HCl", "what": "Protolysis in the gas: the I of HI takes the place of Cl on Mo, and that leaves with its H.", "about": "One reaction of two uncharged molecules in the gas. The first is a precursor for atomic layer or chemical vapour deposition, a fragment of one or the product of its earlier exchanges, and the other a co-reactant, etchant, by-product or radical that it may meet. Such reactions run where doses overlap, and are only analogues of those on a surface. The reaction was listed by rule, so the same pair may react faster in another way, and its molecules may never have been made. Each is taken as a monomer, though some, such as BH3 and many of Al's, dimerise. Formulas show which atoms are joined, and no multiple bonds.", "method": {"program": "PySCF 2.15.1, in Gaussian basis sets with density fitting. Elements beyond Kr have scalar-relativistic core potentials, and lighter ones no relativity.", "search": "The learned potential OrbMol-v2 searched each molecule's shapes, conformers and spins. It sought the path from random guesses with the bonds half made, and by drawing the free molecules together, and followed each saddle down on both sides. Isomers of one complex are taken to interconvert freely.", "structures": "The lowest few forms of each molecule and the lowest path's saddles were relaxed in ωB97X-D3(BJ), in def2-TZVP with def2-SVP on C and H. So were that path's intermediates, and the reactants' complex and the deepest one where the potential binds them by over 34 kJ/mol, in one whole spin. That functional also gave the harmonic vibrations (by finite differences), the dipoles, the Mayer bond orders and the Hirshfeld charges, whose free atoms are spherical, spin-restricted Hartree–Fock ones.", "energies": "Single points on those structures in def2-TZVPD, with no counterpoise correction. ωB97M-V is the main method, and each molecule has the spin that is lowest in it. Open shells are unrestricted, and so is a singlet saddle, pair's complex or molecule with a partly filled d shell, where ωB97X-D3(BJ) finds that lower. Those states were tested for stability only in that functional, from which the others start. The d⁰ molecules of Cr, Ru and Os were tested too, unless a doubt says otherwise, but are taken as open shells only where all four functionals prefer that by 8 kJ/mol or more, since exact exchange favours it. Other singlet molecules are restricted and untested. r²SCAN has no exact exchange, and usually puts barriers too low. Spin–orbit coupling is left out, but for the levels of free O, OH and halogen atoms, which are from separate first-order PBE0 runs in our DFT code.", "CCSD(T)": "On restricted Hartree–Fock orbitals with a frozen core, in def2-TZVPP, plus MP2's change on going to def2-QZVPP. It isn't extrapolated to a complete basis. Transition metals' outer s and p shells, and the d shells of Ga to Br and In to I, are correlated in these valence bases with no counterpoise correction, which overbinds their saddles and complexes (by up to 26 kJ/mol, or 39%, in a few tests in MP2).", "thermal_terms": "Ideal gases at 1 bar, of rigid rotors with unscaled harmonic vibrations, each in one conformer. The entropy of modes under about 100 cm⁻¹ is damped by Grimme's formula. All the methods share these terms.", "rates": "Transition-state theory from the free reactants over each saddle, with Eckart's tunnelling. That is in series with their meeting, as hard spheres 5 Å across, and with the products' parting, by detailed balance with such a meeting (or for a single product, with its falling apart at kT/h). They're forward rates, in the limit of high pressure, with any complex in a steady state. An error of 10 kJ/mol changes one eightfold at 300 °C. The shared entropies' error can be tenfold too, and isn't in the spread."}, "known_errors": ["Against measurements on small molecules, ωB97M-V missed three of our five marks. Its reaction enthalpies are off by 7 kJ/mol on average (8%) in 27 cases with no transition metal, which passed, and by 20 (24%) in 14 with one, which missed. Its 16 rates of abstraction are off threefold on average, which passed. Its 12 other rates are off twentyfold, and their changes between like cases by 106%, which missed. The worst are its only two of transition metals: Ti(NMe2)4 with NH3 is ten million times too slow, for no known reason, and Fe(CO)4 with H2, which changes spin, 20,000 times too fast. Its 20 activation energies are off by 7 kJ/mol (42%), which missed. In that order CCSD(T), which lacks that Ti case, is off by 6%, 16%, elevenfold, eightfold and 21%. Four more cases have no calculated rate. Nearly all the rates are of silanes and germanes, and none is of Mo, W, Ru, Rh or Ir, nor of an exchange between centres, a silylation, an addition to an oxo or a transfer of O.", "In 47 random cases with a rate, most of them small, a separate search from other random starts gave one over ten times higher in 1 (2%), by 300,000 times, and over ten times lower in 2.", "DFT refines only the potential's lowest saddle for a stage, unless that fails. "], "molecules": {"MoOCl2I2": {"spin": "singlet", "reacting_bonds": ["Mo–Cl 2.26 Å, order 1.09"], "charges_e": ["Mo +0.71"], "dipole_D": 0.3, "symmetry_number": 1}, "HI": {"spin": "singlet", "reacting_bonds": ["H–I 1.61 Å, order 0.99"], "dipole_D": 0.51, "symmetry_number": 1}, "MoOClI3": {"spin": "singlet", "reacting_bonds": ["Mo–I 2.73 Å, order 1.04"], "charges_e": ["Mo +0.60"], "dipole_D": 0.55, "symmetry_number": 1}, "HCl": {"spin": "singlet", "reacting_bonds": ["H–Cl 1.28 Å, order 0.99"], "dipole_D": 1.26, "symmetry_number": 1}}, "reaction_enthalpy_at_298_K_kJ_mol": {"ωB97M-V": -3.1, "PW6B95-D3(BJ)": -16.9, "PBE0-D3(BJ)": -14.4, "r²SCAN-D4": -3.1, "range": "13.8 kJ/mol, 147% of their mean size", "signs": "agree"}, "of_which_zero_point_kJ_mol": 3.0, "reaction_entropy_at_298_K_J_mol_K": -13.8, "ωB97M-V_reaction_free_energy_at_1_bar_kJ_mol": {"100 °C": 2.0, "200 °C": 3.3, "300 °C": 4.6, "400 °C": 5.9}, "paths": [{"whole_spin": "singlet", "tries": 192, "path": "The lowest found. A lower one may exist.", "stages": [{"saddle_between": "the reactants' complex and the products' complex, by descents in DFT", "imaginary_mode_cm-1": "341i", "enthalpy_over_the_free_reactants_at_298_K_kJ_mol": {"ωB97M-V": 46.0, "PW6B95-D3(BJ)": 26.6, "PBE0-D3(BJ)": 26.8, "r²SCAN-D4": 30.7, "CCSD(T)": 26.8, "range": "19.4 kJ/mol, 62% of their mean size", "signs": "agree"}, "of_which_zero_point_kJ_mol": 0.6, "entropy_at_298_K_J_mol_K": -161.7, "parting": ["Mo–Cl 2.55 Å, order 0.72", "H–I 1.70 Å, order 0.73"], "forming": ["Mo–I 2.98 Å, order 0.58", "H–Cl 1.87 Å, order 0.20"], "charge_on_the_first_reactants_atoms_e": -0.11, "structure_Å": "Mo 0.00 0.00 0.00; Cl 1.45 -1.57 1.38; Cl -1.64 -1.46 0.59; I 0.72 -1.06 -2.20; I 2.02 1.61 0.38; O -0.98 1.22 -0.48; I -0.51 0.79 2.83; H 0.57 -0.51 2.66"}]}], "rates": {"°C": [100, 200, 300, 400], "log10_rate_constant_cm3_per_molecule_and_s": {"ωB97M-V": [-21.3, -19.8, -18.7, -18.0], "PW6B95-D3(BJ)": [-18.6, -17.6, -17.0, -16.5], "PBE0-D3(BJ)": [-18.6, -17.6, -17.0, -16.5], "r²SCAN-D4": [-19.1, -18.1, -17.3, -16.8], "range": [2.7, 2.2, 1.7, 1.5]}, "ωB97M-V_log10_chance_per_collision": [-11.6, -10.2, -9.2, -8.5], "ωB97M-V_limited_at_300_°C_by": "a saddle", "ωB97M-V_tunnelling_factor_at_the_highest_saddle": [1.1, 1.0, 1.0, 1.0]}, "run_times": ["search over shapes, conformers and spins, with the learned potential OrbMol-v2, 4 runs (2 to 6 atoms): 7 to 37 s each on 4 vCPUs (AMD EPYC, Intel Xeon).", "ωB97X-D3(BJ) relaxations and vibrations, and single points in four functionals, in PySCF, 2 runs (6 atoms): 879 to 976 s each on 8 vCPUs (AMD EPYC).", "ωB97X-D3(BJ) relaxations and vibrations, and single points in four functionals, in PySCF, 2 runs (2 atoms): 8 to 11 s each on 4 vCPUs (AMD EPYC).", "search for a reaction's path, with the learned potential OrbMol-v2, 2 runs (8 atoms): 154 to 166 s each on 16 vCPUs (AMD EPYC, Intel Xeon).", "ωB97X-D3(BJ) saddle search and vibrations, and single points in four functionals, in PySCF (8 atoms): 2,703 s on 16 vCPUs (AMD EPYC).", "CCSD(T) in a triple-zeta basis, and MP2 in that and a quadruple-zeta one, in PySCF (8 atoms): 2,849 s on 32 vCPUs (AMD EPYC).", "CCSD(T) in a triple-zeta basis, and MP2 in that and a quadruple-zeta one, in PySCF, 2 runs (6 atoms): 110 to 1,085 s each on 16 vCPUs (AMD EPYC).", "CCSD(T) in a triple-zeta basis, and MP2 in that and a quadruple-zeta one, in PySCF, 2 runs (2 atoms): 4 to 5 s each on 4 vCPUs (AMD EPYC)."]}